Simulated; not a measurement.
{"series": "Selective deposition: each precursor on a layer of HBpin [pinacolborane] on amorphous Si₃N₄ with 4.3 NH₂ and 4.3 NH per nm²", "what_changes": "the precursor", "about": "These values are gathered from the members' own records, and the series may have further members that aren't given here. A pair of members is compared in the methods that have both. The methods disagree on it if two put it in opposite orders, each by more than any stated margin, and it's otherwise too close to tell if one is within that margin. Signs are counted likewise. A percentage is null where the mean size is within the margin. Agreement between methods doesn't show that they're right.", "quantities": [{"quantity": "the whole precursor's adsorption energy on the full layer, in eV", "methods_and_checks": ["Plane-wave PAW DFT on slabs in the DFT code. Learned potentials proposed the structures, r²SCAN+rVV10 converged them, and any other method is a single point on those. Energies have no zero-point terms. Each member has the fastest of its searched reactions, by transition-state theory at 250 °C and 10 Pa, so the sort can change along the series. A product can fall back until its by-product leaves, or until a further step uses it up, which is assumed to take a second. An H atom that splits off an arriving molecule on a metal is assumed not to return. The layer is one packing in a small periodic cell, on an ideal slab, and a missing molecule repeats in every cell. A real layer has a range of gaps, and boundaries and dirt, and can spread aside to make room. A co-reactant can also change it, as by hydrolysing a silane's remaining ligands. So these numbers don't say whether a real film grows. No barrier in a layer has been checked against a measurement. Forty cases on layers were searched again, from another seed and with twice the effort. In r²SCAN+rVV10, 76 bound states moved by 0.06 eV on average (5% of the binding), and three were lower by 0.2 to 0.9 eV. 126 reactions' tops moved by 0.15 eV (13% of their mean distance from the gas's level): 12 were lower by 0.2 to 1.3 eV, and 14 higher by 0.2 to 1.0. So the fastest rate at 250 °C moved over a hundredfold on 17 of 75 faces. Both searches share their potentials and their rules for sites, and can miss the same path. These are calculated steps on ideal slabs, and no forecast of whether or where a film grows, even where the methods agree. A rule that we built on such steps called 22 of 50 published cases of selective deposition rightly (44%), where always saying “no selectivity” gets 25."], "members": [{"member": "Hf(NMe₂)₄ [tetrakis(dimethylamido)hafnium]", "r²SCAN+rVV10": -0.86, "rev-vdW-DF2": -0.75, "optB88-vdW": -1.18, "HSE06-D3(BJ)": -0.89, "ωB97M-V": -0.99}, {"member": "HfCl₄ [hafnium tetrachloride]", "r²SCAN+rVV10": -1.62, "rev-vdW-DF2": -1.31, "optB88-vdW": -1.62, "HSE06-D3(BJ)": -1.88, "ωB97M-V": -1.94}, {"member": "MoCl₅ [molybdenum pentachloride]", "r²SCAN+rVV10": -0.92, "rev-vdW-DF2": -0.77, "optB88-vdW": -1.1, "HSE06-D3(BJ)": -0.78}, {"member": "MoO₂Cl₂ [dichlorodioxomolybdenum]", "r²SCAN+rVV10": -0.91, "rev-vdW-DF2": -0.62, "optB88-vdW": -0.88, "HSE06-D3(BJ)": -1.08}, {"member": "Ru(EtCp)₂ [bis(ethylcyclopentadienyl)ruthenium]", "r²SCAN+rVV10": -0.74, "rev-vdW-DF2": -0.65, "optB88-vdW": -0.98, "HSE06-D3(BJ)": -0.78, "ωB97M-V": -0.9}, {"member": "Ru(tmm)(CO)₃ [tricarbonyl(trimethylenemethane)ruthenium]", "r²SCAN+rVV10": -0.56, "rev-vdW-DF2": -0.47, "optB88-vdW": -0.76, "HSE06-D3(BJ)": -0.57, "ωB97M-V": -0.64}], "agreement": {"margin": 0.1, "all methods": {"on_each_member's_sign": {"agree": 6, "disagree": 0}, "on_each_pair's_order": {"agree": 9, "disagree": 2, "too_close_to_tell": 4}}, "rev-vdW-DF2 against r²SCAN+rVV10": {"on_each_member's_sign": {"agree": 6, "disagree": 0}, "on_each_pair's_order": {"agree": 10, "disagree": 0, "too_close_to_tell": 5}, "mean_difference": 0.173, "mean_absolute_difference_as_percent_of_the_mean_size": 18.5, "mean_absolute_difference_in_changes_between_members_as_percent_of_their_mean_size": 29.5}, "optB88-vdW against r²SCAN+rVV10": {"on_each_member's_sign": {"agree": 6, "disagree": 0}, "on_each_pair's_order": {"agree": 11, "disagree": 0, "too_close_to_tell": 4}, "mean_difference": -0.152, "mean_absolute_difference_as_percent_of_the_mean_size": 17.3, "mean_absolute_difference_in_changes_between_members_as_percent_of_their_mean_size": 42.3}, "HSE06-D3(BJ) against r²SCAN+rVV10": {"on_each_member's_sign": {"agree": 6, "disagree": 0}, "on_each_pair's_order": {"agree": 11, "disagree": 0, "too_close_to_tell": 4}, "mean_difference": -0.0617, "mean_absolute_difference_as_percent_of_the_mean_size": 11.6, "mean_absolute_difference_in_changes_between_members_as_percent_of_their_mean_size": 42.3}, "ωB97M-V against r²SCAN+rVV10": {"on_each_member's_sign": {"agree": 4, "disagree": 0}, "on_each_pair's_order": {"agree": 5, "disagree": 0, "too_close_to_tell": 1}, "mean_difference": -0.172, "mean_absolute_difference_as_percent_of_the_mean_size": 18.3, "mean_absolute_difference_in_changes_between_members_as_percent_of_their_mean_size": 22.7}}}, {"quantity": "the energy of the fastest reaction's top on the full layer, from the reactants, in eV", "methods_and_checks": ["Plane-wave PAW DFT on slabs in the DFT code. Learned potentials proposed the structures, r²SCAN+rVV10 converged them, and any other method is a single point on those. Energies have no zero-point terms. Each member has the fastest of its searched reactions, by transition-state theory at 250 °C and 10 Pa, so the sort can change along the series. A product can fall back until its by-product leaves, or until a further step uses it up, which is assumed to take a second. An H atom that splits off an arriving molecule on a metal is assumed not to return. The layer is one packing in a small periodic cell, on an ideal slab, and a missing molecule repeats in every cell. A real layer has a range of gaps, and boundaries and dirt, and can spread aside to make room. A co-reactant can also change it, as by hydrolysing a silane's remaining ligands. So these numbers don't say whether a real film grows. No barrier in a layer has been checked against a measurement. Forty cases on layers were searched again, from another seed and with twice the effort. In r²SCAN+rVV10, 76 bound states moved by 0.06 eV on average (5% of the binding), and three were lower by 0.2 to 0.9 eV. 126 reactions' tops moved by 0.15 eV (13% of their mean distance from the gas's level): 12 were lower by 0.2 to 1.3 eV, and 14 higher by 0.2 to 1.0. So the fastest rate at 250 °C moved over a hundredfold on 17 of 75 faces. Both searches share their potentials and their rules for sites, and can miss the same path. These are calculated steps on ideal slabs, and no forecast of whether or where a film grows, even where the methods agree. A rule that we built on such steps called 22 of 50 published cases of selective deposition rightly (44%), where always saying “no selectivity” gets 25."], "members": [{"member": "Hf(NMe₂)₄ [tetrakis(dimethylamido)hafnium]", "note": "N–H* + Hf(NMe₂)₄ → N–Hf(NMe₂)₃* + HNMe₂.", "r²SCAN+rVV10": 0.44, "rev-vdW-DF2": 0.85, "optB88-vdW": 0.33, "HSE06-D3(BJ)": 0.56, "ωB97M-V": 0.24}, {"member": "HfCl₄ [hafnium tetrachloride]", "note": "N–H* + HfCl₄ → N–HfCl₃* + HCl.", "r²SCAN+rVV10": -0.35, "rev-vdW-DF2": -0.14, "optB88-vdW": -0.41, "HSE06-D3(BJ)": -0.61, "ωB97M-V": -0.45}, {"member": "MoCl₅ [molybdenum pentachloride]", "note": "N–H* + MoCl₅ → N–MoCl₄* + HCl. Somewhere on its path other bonds changed too, or an inhibitor was pushed up.", "r²SCAN+rVV10": 0.14, "rev-vdW-DF2": 0.25, "optB88-vdW": -0.09, "HSE06-D3(BJ)": 0.15}, {"member": "MoO₂Cl₂ [dichlorodioxomolybdenum]", "note": "N–H* + MoO₂Cl₂ → N–MoO₂Cl* + HCl.", "r²SCAN+rVV10": 0.33, "rev-vdW-DF2": 0.44, "optB88-vdW": 0.24, "HSE06-D3(BJ)": 0.31}, {"member": "Ru(EtCp)₂ [bis(ethylcyclopentadienyl)ruthenium]", "note": "N–H* + Ru(EtCp)₂ → N–Ru(EtCp)* + EtCpH.", "r²SCAN+rVV10": 1.9, "rev-vdW-DF2": 2.01, "optB88-vdW": 1.48, "HSE06-D3(BJ)": 2.05, "ωB97M-V": 2.13}, {"member": "Ru(tmm)(CO)₃ [tricarbonyl(trimethylenemethane)ruthenium]", "note": "[C₆H₁₂BO₂]* + Ru(tmm)(CO)₃ → [C₆H₁₂BO₂]Ru(tmm)(CO)₂* + CO, where the inhibitor's group is in square brackets.", "r²SCAN+rVV10": 1.61, "rev-vdW-DF2": 1.8, "optB88-vdW": 1.28, "HSE06-D3(BJ)": 1.68, "ωB97M-V": 1.23}], "agreement": {"margin": 0.1, "all methods": {"on_each_member's_sign": {"agree": 5, "disagree": 0, "too_close_to_tell": 1}, "on_each_pair's_order": {"agree": 14, "disagree": 0, "too_close_to_tell": 1}}, "rev-vdW-DF2 against r²SCAN+rVV10": {"on_each_member's_sign": {"agree": 6, "disagree": 0}, "on_each_pair's_order": {"agree": 15, "disagree": 0}, "mean_difference": 0.19, "mean_absolute_difference_as_percent_of_the_mean_size": 23.9, "mean_absolute_difference_in_changes_between_members_as_percent_of_their_mean_size": 11.9}, "optB88-vdW against r²SCAN+rVV10": {"on_each_member's_sign": {"agree": 5, "disagree": 0, "too_close_to_tell": 1}, "on_each_pair's_order": {"agree": 14, "disagree": 0, "too_close_to_tell": 1}, "mean_difference": -0.207, "mean_absolute_difference_as_percent_of_the_mean_size": 26.0, "mean_absolute_difference_in_changes_between_members_as_percent_of_their_mean_size": 16.7}, "HSE06-D3(BJ) against r²SCAN+rVV10": {"on_each_member's_sign": {"agree": 6, "disagree": 0}, "on_each_pair's_order": {"agree": 15, "disagree": 0}, "mean_difference": 0.0117, "mean_absolute_difference_as_percent_of_the_mean_size": 13.2, "mean_absolute_difference_in_changes_between_members_as_percent_of_their_mean_size": 16.0}, "ωB97M-V against r²SCAN+rVV10": {"on_each_member's_sign": {"agree": 4, "disagree": 0}, "on_each_pair's_order": {"agree": 6, "disagree": 0}, "mean_difference": -0.113, "mean_absolute_difference_as_percent_of_the_mean_size": 21.2, "mean_absolute_difference_in_changes_between_members_as_percent_of_their_mean_size": 24.4}}}, {"quantity": "the whole precursor's adsorption energy on the layer with one molecule missing, in eV", "methods_and_checks": ["Plane-wave PAW DFT on slabs in the DFT code. Learned potentials proposed the structures, r²SCAN+rVV10 converged them, and any other method is a single point on those. Energies have no zero-point terms. Each member has the fastest of its searched reactions, by transition-state theory at 250 °C and 10 Pa, so the sort can change along the series. A product can fall back until its by-product leaves, or until a further step uses it up, which is assumed to take a second. An H atom that splits off an arriving molecule on a metal is assumed not to return. The layer is one packing in a small periodic cell, on an ideal slab, and a missing molecule repeats in every cell. A real layer has a range of gaps, and boundaries and dirt, and can spread aside to make room. A co-reactant can also change it, as by hydrolysing a silane's remaining ligands. So these numbers don't say whether a real film grows. No barrier in a layer has been checked against a measurement. Forty cases on layers were searched again, from another seed and with twice the effort. In r²SCAN+rVV10, 76 bound states moved by 0.06 eV on average (5% of the binding), and three were lower by 0.2 to 0.9 eV. 126 reactions' tops moved by 0.15 eV (13% of their mean distance from the gas's level): 12 were lower by 0.2 to 1.3 eV, and 14 higher by 0.2 to 1.0. So the fastest rate at 250 °C moved over a hundredfold on 17 of 75 faces. Both searches share their potentials and their rules for sites, and can miss the same path. These are calculated steps on ideal slabs, and no forecast of whether or where a film grows, even where the methods agree. A rule that we built on such steps called 22 of 50 published cases of selective deposition rightly (44%), where always saying “no selectivity” gets 25."], "members": [{"member": "Hf(NMe₂)₄ [tetrakis(dimethylamido)hafnium]", "r²SCAN+rVV10": -1.3, "rev-vdW-DF2": -0.98, "optB88-vdW": -1.46, "HSE06-D3(BJ)": -1.31, "ωB97M-V": -1.55}, {"member": "HfCl₄ [hafnium tetrachloride]", "r²SCAN+rVV10": -2.05, "rev-vdW-DF2": -1.79, "optB88-vdW": -2.04, "HSE06-D3(BJ)": -2.31, "ωB97M-V": -2.21}, {"member": "MoCl₅ [molybdenum pentachloride]", "r²SCAN+rVV10": -1.63, "rev-vdW-DF2": -1.46, "optB88-vdW": -1.76, "HSE06-D3(BJ)": -1.67}, {"member": "MoO₂Cl₂ [dichlorodioxomolybdenum]", "r²SCAN+rVV10": -1.47, "rev-vdW-DF2": -1.28, "optB88-vdW": -1.51, "HSE06-D3(BJ)": -1.7}, {"member": "Ru(EtCp)₂ [bis(ethylcyclopentadienyl)ruthenium]", "r²SCAN+rVV10": -1.12, "rev-vdW-DF2": -1.05, "optB88-vdW": -1.49, "HSE06-D3(BJ)": -1.25, "ωB97M-V": -1.3}, {"member": "Ru(tmm)(CO)₃ [tricarbonyl(trimethylenemethane)ruthenium]", "r²SCAN+rVV10": -0.79, "rev-vdW-DF2": -0.67, "optB88-vdW": -0.97, "HSE06-D3(BJ)": -0.88, "ωB97M-V": -0.89}], "agreement": {"margin": 0.1, "all methods": {"on_each_member's_sign": {"agree": 6, "disagree": 0}, "on_each_pair's_order": {"agree": 11, "disagree": 0, "too_close_to_tell": 4}}, "rev-vdW-DF2 against r²SCAN+rVV10": {"on_each_member's_sign": {"agree": 6, "disagree": 0}, "on_each_pair's_order": {"agree": 14, "disagree": 0, "too_close_to_tell": 1}, "mean_difference": 0.188, "mean_absolute_difference_as_percent_of_the_mean_size": 13.5, "mean_absolute_difference_in_changes_between_members_as_percent_of_their_mean_size": 21.1}, "optB88-vdW against r²SCAN+rVV10": {"on_each_member's_sign": {"agree": 6, "disagree": 0}, "on_each_pair's_order": {"agree": 12, "disagree": 0, "too_close_to_tell": 3}, "mean_difference": -0.145, "mean_absolute_difference_as_percent_of_the_mean_size": 10.6, "mean_absolute_difference_in_changes_between_members_as_percent_of_their_mean_size": 29.4}, "HSE06-D3(BJ) against r²SCAN+rVV10": {"on_each_member's_sign": {"agree": 6, "disagree": 0}, "on_each_pair's_order": {"agree": 13, "disagree": 0, "too_close_to_tell": 2}, "mean_difference": -0.127, "mean_absolute_difference_as_percent_of_the_mean_size": 9.1, "mean_absolute_difference_in_changes_between_members_as_percent_of_their_mean_size": 23.3}, "ωB97M-V against r²SCAN+rVV10": {"on_each_member's_sign": {"agree": 4, "disagree": 0}, "on_each_pair's_order": {"agree": 6, "disagree": 0}, "mean_difference": -0.173, "mean_absolute_difference_as_percent_of_the_mean_size": 13.1, "mean_absolute_difference_in_changes_between_members_as_percent_of_their_mean_size": 11.9}}}, {"quantity": "the energy of the fastest reaction's top on the layer with one molecule missing, from the reactants, in eV", "methods_and_checks": ["Plane-wave PAW DFT on slabs in the DFT code. Learned potentials proposed the structures, r²SCAN+rVV10 converged them, and any other method is a single point on those. Energies have no zero-point terms. Each member has the fastest of its searched reactions, by transition-state theory at 250 °C and 10 Pa, so the sort can change along the series. A product can fall back until its by-product leaves, or until a further step uses it up, which is assumed to take a second. An H atom that splits off an arriving molecule on a metal is assumed not to return. The layer is one packing in a small periodic cell, on an ideal slab, and a missing molecule repeats in every cell. A real layer has a range of gaps, and boundaries and dirt, and can spread aside to make room. A co-reactant can also change it, as by hydrolysing a silane's remaining ligands. So these numbers don't say whether a real film grows. No barrier in a layer has been checked against a measurement. Forty cases on layers were searched again, from another seed and with twice the effort. In r²SCAN+rVV10, 76 bound states moved by 0.06 eV on average (5% of the binding), and three were lower by 0.2 to 0.9 eV. 126 reactions' tops moved by 0.15 eV (13% of their mean distance from the gas's level): 12 were lower by 0.2 to 1.3 eV, and 14 higher by 0.2 to 1.0. So the fastest rate at 250 °C moved over a hundredfold on 17 of 75 faces. Both searches share their potentials and their rules for sites, and can miss the same path. These are calculated steps on ideal slabs, and no forecast of whether or where a film grows, even where the methods agree. A rule that we built on such steps called 22 of 50 published cases of selective deposition rightly (44%), where always saying “no selectivity” gets 25."], "members": [{"member": "Hf(NMe₂)₄ [tetrakis(dimethylamido)hafnium]", "note": "N–H* + Hf(NMe₂)₄ → N–Hf(NMe₂)₃* + HNMe₂.", "r²SCAN+rVV10": -1.08, "rev-vdW-DF2": -0.79, "optB88-vdW": -1.23, "HSE06-D3(BJ)": -1.07, "ωB97M-V": -1.22}, {"member": "HfCl₄ [hafnium tetrachloride]", "note": "N–H* + HfCl₄ → N–HfCl₃* + HCl.", "r²SCAN+rVV10": -1.22, "rev-vdW-DF2": -0.97, "optB88-vdW": -1.19, "HSE06-D3(BJ)": -1.43, "ωB97M-V": -1.29}, {"member": "MoCl₅ [molybdenum pentachloride]", "note": "N–H* + MoCl₅ → N–MoCl₄* + HCl.", "r²SCAN+rVV10": -1.06, "rev-vdW-DF2": -0.9, "optB88-vdW": -1.17, "HSE06-D3(BJ)": -1.29}, {"member": "MoO₂Cl₂ [dichlorodioxomolybdenum]", "note": "N–H* + MoO₂Cl₂ → N–MoO₂Cl* + HCl.", "r²SCAN+rVV10": -0.16, "rev-vdW-DF2": -0.08, "optB88-vdW": -0.26, "HSE06-D3(BJ)": -0.41}, {"member": "Ru(EtCp)₂ [bis(ethylcyclopentadienyl)ruthenium]", "note": "N–H* + Ru(EtCp)₂ → N–Ru(EtCp)* + EtCpH.", "r²SCAN+rVV10": 1.31, "rev-vdW-DF2": 1.31, "optB88-vdW": 0.86, "HSE06-D3(BJ)": 1.38, "ωB97M-V": 1.61}, {"member": "Ru(tmm)(CO)₃ [tricarbonyl(trimethylenemethane)ruthenium]", "note": "Ru(tmm)(CO)₃ → Ru(tmm)(CO)₂* + CO.", "r²SCAN+rVV10": 0.91, "rev-vdW-DF2": 0.97, "optB88-vdW": 0.6, "HSE06-D3(BJ)": 0.9, "ωB97M-V": 0.82}], "agreement": {"margin": 0.1, "all methods": {"on_each_member's_sign": {"agree": 5, "disagree": 0, "too_close_to_tell": 1}, "on_each_pair's_order": {"agree": 12, "disagree": 0, "too_close_to_tell": 3}}, "rev-vdW-DF2 against r²SCAN+rVV10": {"on_each_member's_sign": {"agree": 5, "disagree": 0, "too_close_to_tell": 1}, "on_each_pair's_order": {"agree": 13, "disagree": 0, "too_close_to_tell": 2}, "mean_difference": 0.14, "mean_absolute_difference_as_percent_of_the_mean_size": 14.6, "mean_absolute_difference_in_changes_between_members_as_percent_of_their_mean_size": 10.8}, "optB88-vdW against r²SCAN+rVV10": {"on_each_member's_sign": {"agree": 6, "disagree": 0}, "on_each_pair's_order": {"agree": 12, "disagree": 0, "too_close_to_tell": 3}, "mean_difference": -0.182, "mean_absolute_difference_as_percent_of_the_mean_size": 20.0, "mean_absolute_difference_in_changes_between_members_as_percent_of_their_mean_size": 15.7}, "HSE06-D3(BJ) against r²SCAN+rVV10": {"on_each_member's_sign": {"agree": 6, "disagree": 0}, "on_each_pair's_order": {"agree": 14, "disagree": 0, "too_close_to_tell": 1}, "mean_difference": -0.103, "mean_absolute_difference_as_percent_of_the_mean_size": 13.6, "mean_absolute_difference_in_changes_between_members_as_percent_of_their_mean_size": 12.9}, "ωB97M-V against r²SCAN+rVV10": {"on_each_member's_sign": {"agree": 4, "disagree": 0}, "on_each_pair's_order": {"agree": 5, "disagree": 0, "too_close_to_tell": 1}, "mean_difference": 0.0, "mean_absolute_difference_as_percent_of_the_mean_size": 13.3, "mean_absolute_difference_in_changes_between_members_as_percent_of_their_mean_size": 14.0}}}]}